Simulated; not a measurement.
{"property": "nucleation of a metal on a surface: a small cluster, flat against heaped", "metal": "Bi", "atoms": 6, "substrate": "bare monoclinic HfO₂(-111)", "series": ["Bi clusters on bare monoclinic HfO₂(-111), by the number of atoms", "Clusters of 6 atoms on bare monoclinic HfO₂(-111), by the metal", "Clusters of 6 Bi atoms, by the substrate"], "slab": "The slab was cut from the bulk crystal, with 3 trilayers, of which the lowest is held. Its back is bare and relaxed. Its cell has 108 atoms.", "method": "Plane-wave PAW DFT, with a dipole correction, a 2×2 k-mesh and 0.03 eV of Gaussian smearing, from which the energies are extrapolated to none. r²SCAN+rVV10 (cutoff 570 eV) chose the structures. PBEsol (510 eV) and rev-vdW-DF2 (510 eV) relaxed those again wherever they give a value, with no wider search. All are on r²SCAN+rVV10's lattice. HSE06+D3(BJ) (510 eV) gives single points on r²SCAN+rVV10's structures. In the DFT code each final energy had a search for lower electronic states with collinear spins, which doesn't try every magnetic order. There is no spin–orbit, zero-point or thermal term, and no vibrations were calculated. The free atom is in each method's lowest state, which needn't be the real atom's.", "search": "The learned potentials PET-MAD-S v1.6.0 and PET-OMat-S v1.0.0 (with D3) and a third one relaxed 510 random, grown and altered starts, and any that split or came within 4.3 Å of its periodic image was dropped. r²SCAN+rVV10 at 450 eV on a 1×1 k-mesh shifted off Γ began to relax 25 of their low structures, and went on with 6, of which 3 had the full settings. A potential also chose some of the relaxations' steps, but every structure here ends on DFT's own forces (at most 0.06 eV/Å, or 0.08 in the other relaxed methods). In PBEsol the lone adatom is a lower one, at another site or spin than the one that is printed, from a separate search for its diffusion in the same cell. The clusters had no such search, so that is left out of the agreement on the binding's sign.", "definitions": "A cluster is heaped if an atom sits on top of others, or stands over 1.2 Å above one and clearly further from the slab, so an upright one counts. Any other is called flat, and can be tilted, puckered or even three-dimensional. Either may be a saddle. One under which a bond of the slab has parted counts apart, as reacted. Reactions, alloying and defects weren't searched for. But for their difference, the energies are of the lower of flat and heaped, and a positive binding is a gain.", "known_errors": "This method missed our own marks against measurements. In r²SCAN+rVV10, dimers' binding on metals had a median error of 47% (0.09 eV; always guessing the measured median gives 34%), too strong in 6 of 14, with the right sign in 10 of 11 changes over 0.1 eV. Lone atoms' binding, nearly all on metals, had a median error of 26% (0.53 eV; always guessing the measured median gives 15%), too strong in 21 of 26, with the right sign in 48 of 62 changes over 0.1 eV. Whether the flat cluster of six is the lower gave the observed wetting in 50 of 59 pairs, and wrongly said 'wets' in 9 and 'does not wet' in 0, while guessing that metals alone are wetted gets 50. No nitride, silica or passivated face was among these. A search of twice the effort from another seed, on 25 random pairs of this sort, ended over 0.1 eV lower for 8 of 129 structures and as much higher for 1 (by at most 1.2 eV, or 11% of that one's binding against free atoms). It found 6 forms that the first hadn't, and missed 3. With a denser mesh (and a metal one layer thicker) or a wider sheet, the binding per atom of 12 clusters of four against free atoms moved by at most 0.09 eV (2%). Heaped less flat moved by at most 0.11 eV (10% of its mean size), but for one case whose new search missed the lowest heap, by 2.0 eV.", "note": "Its flat form's atoms differ in height by 0.9 Å, so that form isn't a level layer.", "energies_eV": {"heaped less flat, for the whole cluster (positive if flat is lower)": {"r²SCAN+rVV10": -1.26, "PBEsol": -1.27, "rev-vdW-DF2": -1.28, "HSE06+D3(BJ)": -1.13}, "binding per atom, against lone adatoms": {"r²SCAN+rVV10": 1.28, "PBEsol": 1.43, "rev-vdW-DF2": 1.39, "HSE06+D3(BJ)": 1.31}, "binding of the last atom, against a lone adatom": {"r²SCAN+rVV10": 1.66, "PBEsol": 1.71, "rev-vdW-DF2": 1.73}, "binding per atom, against free atoms": {"r²SCAN+rVV10": 2.24, "PBEsol": 2.53, "rev-vdW-DF2": 2.46, "HSE06+D3(BJ)": 2.49}, "binding against two clusters, of 4 and 2 atoms": {"r²SCAN+rVV10": 0.72, "PBEsol": 0.71, "rev-vdW-DF2": 0.67, "HSE06+D3(BJ)": 0.87}, "binding against two clusters, of 3 and 3 atoms": {"r²SCAN+rVV10": 0.83, "PBEsol": 1.17, "rev-vdW-DF2": 1.0}}, "agreement_on_the_sign": {"heaped less flat, for the whole cluster (positive if flat is lower)": "all 4 methods agree", "binding per atom, against lone adatoms": "all 3 methods agree"}, "structures_in_r²SCAN+rVV10": {"surface_cell_ang": [[11.87, 0.0], [-4.94, 11.03]], "flat": {"shape": "planar", "raised_atoms": 0, "distances_between_neighbours_ang": [2.85, 2.89, 3.08, 3.09, 3.11, 3.22, 3.3, 3.49], "each_atom's_nearest_in_the_slab_ang": ["Hf 3.30", "O 2.18", "O 2.30", "O 3.01, Hf 3.20", "O 2.45", "Hf 3.27"], "heights_over_the_clean_slab's_highest_atom_but_H_ang": [2.17, 2.11, 1.88, 1.68, 1.56, 2.43], "largest_move_of_a_slab_atom_but_H_ang": 0.34, "bader_charge_e": 0.35, "atoms'_Hirshfeld_moments_muB": [0.0, 0.0, 0.0, 0.0, 0.0, 0.0], "moment_of_the_cell_muB": 0.0, "highest_filled_and_lowest_empty_level_on_the_mesh_from_the_vacuum_eV": [-4.58, -3.64], "binding_within_the_cluster_lifted_off_and_frozen_eV": 8.87, "binding_of_that_frozen_cluster_to_the_slab_eV": 3.32, "distance_to_its_periodic_image_ang": 4.9, "atoms_from_its_middle_ang": ["Bi -0.75 -0.92 0.20", "Bi 1.21 1.45 0.14", "Bi 0.99 -3.71 -0.09", "Bi 2.68 -1.38 -0.30", "Bi -2.91 1.22 -0.41", "Bi -1.22 3.34 0.46"], "nearest_slab_atoms_ang": ["O 1.01 2.17 -1.90", "O 0.31 -4.94 -1.91", "O -1.76 1.27 -2.57", "O 3.98 -2.49 -2.78", "Hf -3.72 1.71 -3.38", "Hf 1.95 -1.99 -3.35", "Hf -0.65 3.22 -2.77", "Hf -1.21 -0.81 -3.07", "O -0.01 -2.57 -3.07"]}, "heaped": {"shape": "three-dimensional", "raised_atoms": 2, "distances_between_neighbours_ang": [2.94, 2.97, 3.0, 3.0, 3.01, 3.02, 3.03, 3.03], "each_atom's_nearest_in_the_slab_ang": ["O 2.22", "O 5.46", "Hf 3.10, O 3.22", "O 3.41", "O 3.82", "O 2.93, O 3.32"], "heights_over_the_clean_slab's_highest_atom_but_H_ang": [1.99, 4.76, 1.75, 2.36, 3.19, 2.26], "largest_move_of_a_slab_atom_but_H_ang": 0.24, "bader_charge_e": 0.25, "atoms'_Hirshfeld_moments_muB": [0.0, 0.0, 0.0, 0.0, 0.0, 0.0], "moment_of_the_cell_muB": 0.0, "highest_filled_and_lowest_empty_level_on_the_mesh_from_the_vacuum_eV": [-4.67, -2.84], "binding_within_the_cluster_lifted_off_and_frozen_eV": 11.0, "binding_of_that_frozen_cluster_to_the_slab_eV": 2.45, "distance_to_its_periodic_image_ang": 6.9, "atoms_from_its_middle_ang": ["Bi 1.62 -2.20 -0.73", "Bi -0.80 0.65 2.04", "Bi 2.55 0.58 -0.97", "Bi 0.14 2.25 -0.36", "Bi -1.11 -1.92 0.47", "Bi -2.41 0.63 -0.45"], "nearest_slab_atoms_ang": ["O 0.82 -2.86 -2.68", "O -1.96 -0.20 -3.23", "Hf 2.43 0.16 -4.04", "O 4.46 -0.32 -3.41", "O -4.82 0.75 -2.73"]}}, "states_in_HSE06+D3(BJ)": {"flat": {"moment_of_the_cell_muB": 0.0, "highest_filled_and_lowest_empty_level_on_the_mesh_from_the_vacuum_eV": [-4.71, -3.46]}, "heaped": {"moment_of_the_cell_muB": 0.0, "highest_filled_and_lowest_empty_level_on_the_mesh_from_the_vacuum_eV": [-4.86, -2.62]}, "clean slab": {"band_edges_from_the_vacuum_on_a_2x2_mesh_through_Gamma_eV": [-7.52, -1.91]}, "D3's_part_of_heaped_less_flat_which_can_jump_with_coordination_eV": 0.61}, "lone_adatom": {"binding_against_the_free_atom_eV": {"r²SCAN+rVV10": 0.96, "PBEsol": 1.1, "rev-vdW-DF2": 1.07, "HSE06+D3(BJ)": 1.17}, "in_r²SCAN+rVV10": {"each_atom's_nearest_in_the_slab_ang": ["O 2.22"], "heights_over_the_clean_slab's_highest_atom_but_H_ang": [1.43], "largest_move_of_a_slab_atom_but_H_ang": 0.37, "bader_charge_e": 0.14, "atoms'_Hirshfeld_moments_muB": [0.8], "moment_of_the_cell_muB": 1.0, "highest_filled_and_lowest_empty_level_on_the_mesh_from_the_vacuum_eV": [-4.63, -3.44]}}, "free_atom's_unpaired_electrons": {"r²SCAN+rVV10": 3.0, "PBEsol": 3.0, "rev-vdW-DF2": 3.0, "HSE06+D3(BJ)": 3.0}, "clean_slab_in_r²SCAN+rVV10": {"band_edges_from_the_vacuum_on_a_2x2_mesh_through_Gamma_eV": [-6.84, -2.35]}, "other_runs": "Those of the lone adatom, the clean slab and the other references are in this pair's record of two atoms, and each smaller cluster's in its own.", "run_times": ["relaxations with a learned potential, and not DFT, 5 runs (114 atoms): 1 to 24 s each on one shared H100.", "search for a cluster's structures on the learned potential PET-MAD-S v1.6.0 (114 atoms): 769 s on 8 vCPUs (Intel Xeon).", "search for a cluster's structures on the learned potential PET-OMat-S v1.0.0 (114 atoms): 517 s on 8 vCPUs (Intel Xeon).", "r²SCAN+rVV10 points of a first look at a cluster, in the DFT code, 12 runs (114 atoms): 174 to 712 s each on 8 vCPUs (AMD EPYC, AMD EPYC 9755, Intel Xeon).", "r²SCAN+rVV10 points of a first look at a cluster (first steps chosen on PET-MAD-S v1.6.0, corrected to them), in the DFT code, 7 runs (114 atoms): 247 to 673 s each on 8 vCPUs (AMD EPYC, Intel Xeon).", "r²SCAN+rVV10 points of a first look at a cluster (first steps chosen on PET-OMat-S v1.0.0, corrected to them), in the DFT code, 6 runs (114 atoms): 259 to 1,108 s each on 8 vCPUs (AMD EPYC, AMD EPYC 9755, Intel Xeon).", "r²SCAN+rVV10 points that relax a cluster, in the DFT code, 4 runs (114 atoms): 173 to 445 s each on 8 vCPUs (Intel Xeon).", "r²SCAN+rVV10 points that relax a cluster (first steps chosen on PET-MAD-S v1.6.0, corrected to them), in the DFT code (114 atoms): 942 s on 8 vCPUs (AMD EPYC).", "r²SCAN+rVV10 points that relax a cluster (first steps chosen on PET-OMat-S v1.0.0, corrected to them), in the DFT code (114 atoms): 252 s on 8 vCPUs (AMD EPYC 9755).", "r²SCAN+rVV10 points that relax a cluster, with the search for lower states, in the DFT code, 2 runs (114 atoms): 1,340 to 1,891 s each on 16 vCPUs (AMD EPYC 9755, Intel Xeon 6975P-C).", "r²SCAN+rVV10 points that relax a cluster, with the search for lower states (first steps chosen on PET-OMat-S v1.0.0, corrected to them), in the DFT code (114 atoms): 1,266 s on 16 vCPUs (Intel Xeon 6975P-C).", "PBEsol points that relax a cluster, with the search for lower states, in the DFT code (114 atoms): 498 s on 16 vCPUs (AMD EPYC).", "rev-vdW-DF2 points that relax a cluster, with the search for lower states, in the DFT code (114 atoms): 474 s on 16 vCPUs (AMD EPYC).", "HSE06+D3(BJ) single point, with no result as it ran out of memory, 2 runs: 1,564 to 4,167 s each on 32 vCPUs (AMD EPYC, AMD EPYC 9755).", "HSE06+D3(BJ) single point of a cluster on its slab, with the search for lower states, in the DFT code, 2 runs (114 atoms): 1,561 to 8,738 s each on 60 vCPUs (AMD EPYC, Intel Xeon).", "r²SCAN+rVV10 single points of a cluster lifted off its slab, with the search for lower states, in the DFT code, 2 runs (6 atoms): 348 to 575 s each on 8 vCPUs (AMD EPYC 9755, Intel Xeon).", "PBEsol points that relax a cluster, with the search for lower states (first steps chosen on PET-OMat-S v1.0.0, corrected to them), in the DFT code (114 atoms): 264 s on 16 vCPUs (AMD EPYC).", "rev-vdW-DF2 points that relax a cluster, with the search for lower states (first steps chosen on PET-OMat-S v1.0.0, corrected to them), in the DFT code (114 atoms): 489 s on 16 vCPUs (AMD EPYC 9755)."]}